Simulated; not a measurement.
{"formula": "Zr2SbSe2", "space_group": "R-3m", "property": "orbital make-up of the electronic states", "method": {"name": "r²SCAN+rVV10, with Löwdin's projections of the states", "program": "our DFT code", "known_error": "In our tests on 61 crystals, our DFT code and VASP agreed within 0.05 eV on a centre and 1 point on a share nine times in ten, but another choice of orbitals often changes a share by 10 to 60% of itself, and typically moves a centre by 0.1 eV, or by 0.3 for an early metal's d and 0.7 for a metal's p."}, "notes": ["Our DFT code projects the states on free atoms' orbitals, made orthogonal by Löwdin's method, and our own script averages over energy, so counts and shares are approximate.", "A shell's centre is the mean energy of the middle 80% of its filled states, over all its element's atoms, and its marks are the means around their 10% and 90% points. Its count includes its share of the bonds, so a formally empty shell has one too.", "Energies are from the Fermi level, and states are counted down to −17 eV. A shell may have gaps between its marks, so its centre is a mean and needn't be a level. Weight in a distant band can pull a mark far out, and the centre too.", "Densities of states are of both spins, and are converged to about 5%, except beside narrow peaks and in dips. Those at the Fermi level are averaged over about 0.1 eV, so beside a steep edge they take in its tail.", "The rest of the states lies in shells that aren't named, such as most elements' outer s, or in no orbital, as between the atoms. Most metals' empty p shells aren't projected on, so their neighbours' counts and shares take in part of that weight.", "These states are calculated without spin–orbit coupling, which would split Sb 5p and Se 4p."], "structure": {"cell": {"a": 3.904, "c": 28.926}, "sites": [["Zr", "6c", 0, 0, 0.3968], ["Sb", "3a", 0, 0, 0], ["Se", "6c", 0, 0, 0.2187]], "relaxed_in": "r²SCAN+rVV10", "starting_structure": "a guess, made by putting other elements into a structure that a learned potential had relaxed, and scaling its cell"}, "values": {"filled_shells": {"Zr 4d": {"electrons_per_atom": 2.9, "centre_eV": null, "lower_mark_eV": null, "upper_mark_eV": -0.8}, "Sb 5s": {"electrons_per_atom": 1.5, "centre_eV": -10.49, "lower_mark_eV": -11.1, "upper_mark_eV": -8.4}, "Sb 5p": {"electrons_per_atom": 3.8, "centre_eV": -3.69, "lower_mark_eV": -5.4, "upper_mark_eV": -1.8}, "Se 4p": {"electrons_per_atom": 4.5, "centre_eV": -3.59, "lower_mark_eV": -4.9, "upper_mark_eV": -2.1}}, "states_at_the_fermi_level_per_eV_per_atom": 0.54, "mean_states_per_eV_per_atom_in_ranges_from_the_fermi_level": {"−1.5 to 0 eV": 0.19, "−0.3 to 0 eV": 0.36, "0 to 0.3 eV": 0.83, "0 to 1.5 eV": 0.91}, "shares_at_the_fermi_level_percent": {"Zr 4d": 77, "Se 4p": 14, "Sb 5p": 5, "Sb 5s": 1, "the rest": 4}, "states_at_the_fermi_level_per_eV_per_atom_of_its_element": {"Zr 4d": 1.04, "Sb 5s": 0.016, "Sb 5p": 0.12, "Se 4p": 0.19}}, "ground_state": {"method": "r²SCAN+rVV10", "program": "our DFT code", "energy_above_hull_meV_per_atom": 140, "magnetic_order": "none"}, "notes_on_the_results": {"notes": ["Part of Zr 4d lies far down, among the s bands, which pull its lower mark down to −8.2 eV, and can pull its centre too, which comes out at −3.51 eV, so neither is given as a value.", "Within 1.5 eV of the Fermi level the density of states, per eV and atom and averaged over about 0.1 eV, is highest (1.19) at +0.50 eV. Within 1.5 eV of the Fermi level it is lowest (0.070) at −0.95 eV."]}, "run_times": {"this_property": ["Our DFT code, r²SCAN+rVV10 single point with density of states (5 atoms, 11×11×11 k-mesh, 20×20×20 k-mesh for the density of states): 24 s on 16 vCPUs (AMD EPYC)."]}}